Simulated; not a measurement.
{"series": "Paramagnetic Ca on a cation's site, where that cation's formal charge and the defect's charge add to +5, with S = 3/2", "what_changes": "the host or the site, and with them perhaps the atom that holds the spin", "about": "These values are gathered from the members' own records, and the series may have further members that aren't given here. A pair of members is compared in the methods that have both. The methods disagree on it if two put it in opposite orders, each by more than any stated margin, and it's otherwise too close to tell if one is within that margin. Signs are counted likewise. A percentage is null where the mean size is within the margin. Agreement between methods doesn't show that they're right.", "quantities": [{"quantity": "the isotropic hyperfine coupling of ⁴³Ca, in MHz", "methods_and_checks": ["These are calculated by DFT in VASP, in HSE06, a dielectric-dependent PBE0, r²SCAN and PBEsol, all at HSE06's static structure, with no spin–orbit coupling. Even in the hybrids, a small isotropic part can be off by tens of per cent or more for that reason, as each record's tests on radicals show. Each cell has one k-point. For the same spin density a coupling goes as 1/S. Against measured couplings, HSE06's median error in size was 7% for nuclei other than transition-metal guests' own, which passed our check, and 39% for those, which missed it: d³ and d⁵ ions were too small, and the d⁷ and d⁸ ions of Co, Ni and Cu too large."], "members": [{"member": "Ca_Al(+2) in α-Al₂O₃", "note": "another state is close", "HSE06": -11.6, "DD-PBE0": -12.3, "r²SCAN": -9.85, "PBEsol": -6.46}, {"member": "Ca_Sn(+1) in rutile SnO₂", "note": "another state is close", "HSE06": 2.94, "DD-PBE0": 2.91, "r²SCAN": 3.05, "PBEsol": 1.98}], "agreement": {"margin": 1.0, "all methods": {"on_each_member's_sign": {"agree": 2, "disagree": 0}, "on_each_pair's_order": {"agree": 1, "disagree": 0}}, "DD-PBE0 against HSE06": {"on_each_member's_sign": {"agree": 2, "disagree": 0}, "on_each_pair's_order": {"agree": 1, "disagree": 0}, "mean_difference": -0.365, "mean_absolute_difference_as_percent_of_the_mean_size": 5.0, "mean_absolute_difference_in_changes_between_members_as_percent_of_their_mean_size": 4.6}, "r²SCAN against HSE06": {"on_each_member's_sign": {"agree": 2, "disagree": 0}, "on_each_pair's_order": {"agree": 1, "disagree": 0}, "mean_difference": 0.93, "mean_absolute_difference_as_percent_of_the_mean_size": 12.8, "mean_absolute_difference_in_changes_between_members_as_percent_of_their_mean_size": 11.3}, "PBEsol against HSE06": {"on_each_member's_sign": {"agree": 2, "disagree": 0}, "on_each_pair's_order": {"agree": 1, "disagree": 0}, "mean_difference": 2.09, "mean_absolute_difference_as_percent_of_the_mean_size": 42.0, "mean_absolute_difference_in_changes_between_members_as_percent_of_their_mean_size": 42.0}}}, {"quantity": "the net spin in the space that is nearer to the guest than to any other atom, in electrons", "methods_and_checks": ["These are calculated by DFT in VASP, in HSE06, a dielectric-dependent PBE0, r²SCAN and PBEsol, all at HSE06's static structure, with no spin–orbit coupling. Even in the hybrids, a small isotropic part can be off by tens of per cent or more for that reason, as each record's tests on radicals show. Each cell has one k-point. For the same spin density a coupling goes as 1/S. Against measured couplings, HSE06's median error in size was 7% for nuclei other than transition-metal guests' own, which passed our check, and 39% for those, which missed it: d³ and d⁵ ions were too small, and the d⁷ and d⁸ ions of Co, Ni and Cu too large."], "members": [{"member": "Ca_Al(+2) in α-Al₂O₃", "note": "another state is close", "HSE06": 0.041, "DD-PBE0": 0.04, "r²SCAN": 0.038, "PBEsol": 0.041}, {"member": "Ca_Sn(+1) in rutile SnO₂", "note": "another state is close", "HSE06": -0.01, "DD-PBE0": -0.01, "r²SCAN": -0.014, "PBEsol": -0.011}], "agreement": {"margin": 0.02, "all methods": {"on_each_member's_sign": {"agree": 1, "disagree": 0, "too_close_to_tell": 1}, "on_each_pair's_order": {"agree": 1, "disagree": 0}}, "DD-PBE0 against HSE06": {"on_each_member's_sign": {"agree": 1, "disagree": 0, "too_close_to_tell": 1}, "on_each_pair's_order": {"agree": 1, "disagree": 0}, "mean_difference": -0.0005, "mean_absolute_difference_as_percent_of_the_mean_size": 2.0, "mean_absolute_difference_in_changes_between_members_as_percent_of_their_mean_size": 2.0}, "r²SCAN against HSE06": {"on_each_member's_sign": {"agree": 1, "disagree": 0, "too_close_to_tell": 1}, "on_each_pair's_order": {"agree": 1, "disagree": 0}, "mean_difference": -0.0035, "mean_absolute_difference_as_percent_of_the_mean_size": 13.7, "mean_absolute_difference_in_changes_between_members_as_percent_of_their_mean_size": 2.0}, "PBEsol against HSE06": {"on_each_member's_sign": {"agree": 1, "disagree": 0, "too_close_to_tell": 1}, "on_each_pair's_order": {"agree": 1, "disagree": 0}, "mean_difference": -0.0005, "mean_absolute_difference_as_percent_of_the_mean_size": 2.0, "mean_absolute_difference_in_changes_between_members_as_percent_of_their_mean_size": 2.0}}}]}